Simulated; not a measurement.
{"material": "Pm-3m TbHg(110) on P2₁3 RuSi(110)", "family": "metals on semiconductors and insulators", "design": {"substrate": "RuSi", "film": "TbHg", "fit": 1}, "method": "One abrupt interface between two stoichiometric slabs in vacuum, at 0 K, with the film strained to the substrate. Indices are on the axes of each space group's standard setting. Each crystal was relaxed beforehand in r²SCAN+rVV10 in VASP. The learned potential PET-MAD ranked its faces and endings, and with D3 chose the arrangement, and but for magnetic metals and some other magnets set the film's thinning and inner displacements and each slab's far face, which DFT holds as they are. r²SCAN+rVV10 in our DFT code (PAW, 480 eV, dipole correction) relaxed up to 6 Å on each side of the interface, and the same atoms of each slab alone, for up to three pairs of endings. The values are those of the pair with the highest work of separation less the cost of its two cuts, which is the potential's less what the bare slabs gain in DFT. Band edges are those of the unstrained bulk crystals in HSE06, plus any spin–orbit shift from r²SCAN in VASP, lined up by the atoms' potentials in each slab's middle, and followed to the interface along any field there.", "check_against_measurements": {"summary": "The barriers were compared with published measurements on 249 pairs, whatever face was measured and with a pair's two barriers related by its measured gap, and were 0.45 eV off for electrons and 0.53 for holes (root mean square), with the largest misses on wide gaps. Their differences between two substrates under one metal beat predicting none, though for electrons only narrowly without the gaps of over 5 eV, but those between two metals on one substrate didn't: they were 0.44 eV off against 0.38, though 70% of those measured at 0.2 eV or more had the right sign. The works were compared with those of 62 pairs, mostly from liquid drops on ceramics or glass and then raised by 28% (the median by which the solid metals' calculated surface energies exceed their liquids' measured surface tensions), and were 0.76 J/m² too high on average, most of all on nitrides, SiC and diamond, and their differences were worse than predicting none (1.04 against 0.54 J/m²). The dipole is unchecked. Where two metals' barriers were calculated to differ by 0.65 eV or more, the measured difference was typically a third of that, so a ranking of metals is the calculation's, and may not hold in real contacts. The 25 electron barriers that were calculated at 0.6 eV or less, with 1.5 eV or more for holes, were 0.5 eV too low on average. About a fifth of the library was added after this comparison: most of its magnets, ordered alloys and semimetals, every crystal of over 24 atoms, and those with Pr, Nd or a noble gas. Eleven electron barriers with those metals, seven of them Cr's, were then 0.77 eV off, or 0.43 without Cr on BN, which was 2.2 eV too low. Three more were stopped unfinished.", "properties": {"electron barrier": {"bar": "missed, with an error in a change of substrate of 0.63 eV, against a bar of 0.40 and 1.31 for predicting no change", "least_change_taken_as_resolved": "0.65 eV"}, "hole barrier": {"bar": "missed, with an error in a change of substrate of 0.80 eV, against a bar of 0.40 and 1.71 for predicting no change", "least_change_taken_as_resolved": "0.8 eV"}}, "failed": {"a barrier's change between two metals on one substrate": "an error of 0.44 eV, against a bar of 0.40 and 0.38 for predicting no change", "work of separation": "an error in a change of 1.04 J/m², against a bar of 0.45 and 0.54 for predicting no change"}}, "known_limit": "Against measurements of liquid metals on crystals with a gap, this method's works of separation did worse than predicting no change. They are those of ideal, clean faces, and can be many times the measured ones, above all on diamond, SiC and nitrides. Where our DFT code holds a lanthanide's 4f shell in the core, it uses pslibrary's PAW files with an added f projector. That projector was set by agreement with VASP, so a repeat in VASP isn't wholly independent.", "warnings": ["The 4f electrons of Tb are held in the core, as for a trivalent atom, by pslibrary's PAW files with an added f projector that was set by agreement with VASP.", "Nothing tests how far the two crystals would react in time, or whether this interface could be grown. Other faces, endings or oxygen contents can give very different values."], "caution": "Some of these results are doubtful; see the notes after them.", "substrate": {"formula": "RuSi", "space_group": "P2_13", "lattice_lengths_A": [4.701, 4.701, 4.701], "face": "(110)", "cells_in_the_ending": 1, "outer_planes_before_relaxing": "Si, RuSi at 0.6 Å, Ru₂ at 1.4 Å, RuSi at 2.2 Å", "on_the_relaxed_bare_face": "each element's outermost atom lies at a depth of 0.0 Å for Si and 0.5 Å for Ru", "hse06_gap_eV": 0.7, "r2scan_rvv10_gap_without_spin_orbit_coupling_eV": 0.3, "spin_orbit_coupling_included": true, "bare_ionisation_energy_eV": 5.49, "bare_electron_affinity_eV": 4.8}, "film": {"formula": "TbHg", "space_group": "Pm-3m", "lattice_lengths_A": [3.695, 3.695, 3.695], "face": "(110)", "cells_in_the_ending": 1, "outer_planes_before_relaxing": "TbHg, TbHg at 2.6 Å", "on_the_relaxed_bare_face": "each element's outermost atom lies at a depth of 0.0 Å for Hg and 0.0 Å for Tb", "note": "The lattice lengths are the unstrained crystal's, and the bare levels the strained film's.", "bare_work_function_eV": 3.57}, "fit": "3 cells of TbHg(110) on 2 of RuSi(110), with [1-11] along [1-10], in 62.5 Å² and 142 atoms; the film is strained by +3.9% and +3.9% in the plane and −3.1% along its normal", "values": {"electron_barrier_eV": 0.45, "hole_barrier_eV": 0.24, "work_of_separation_J_per_m2": 3.11, "shortest_distance_across_A": 2.61, "interface_dipole_eV": -1.68}, "standard_errors": {"electron_barrier_eV": 0.2, "hole_barrier_eV": 0.2, "interface_dipole_eV": 0.2}, "definitions": {"electron_barrier_eV": "The substrate's conduction edge less the Fermi level.", "hole_barrier_eV": "The Fermi level less the substrate's valence edge.", "work_of_separation_J_per_m2": "The energy to part the interface into two relaxed slabs, with the film still strained.", "shortest_distance_across_A": "The shortest distance between an atom of the substrate and one of the film.", "interface_dipole_eV": "How far joining raises the film's levels against the substrate's, from where a common vacuum level puts them.", "standard_errors": "Rough allowances for tied endings, a field in a slab, charge in r²SCAN's bands or a semimetal's gap on the k-mesh. They aren't statistical, and leave out the method's own error."}, "search": ["the learned potential PET-MAD, with D3's dispersion, relaxed 32 placings, and has a work of separation of 3.09 J/m² for this one", "RuSi ends, before relaxing and in one cell of its face, in Si, RuSi at 0.6 Å, Ru₂ at 1.4 Å, RuSi at 2.2 Å", "TbHg ends, before relaxing and in one cell of its face, in TbHg, TbHg at 2.6 Å", "the potential has no spin, and was given Y in place of Tb"], "other_endings": [], "bonding": "shortest distance across 2.61 Å (Hg–Si, the film's atom first); contacts within 1.17 times their covalent radii and 0.7 Å of both atoms' shortest: Hg–Si 4.8 per nm² at 2.61–2.72 Å, Tb–Ru 6.4 per nm² at 2.69–3.26 Å, Tb–Si 11.2 per nm² at 2.71–3.29 Å, Hg–Ru 4.8 per nm² at 2.76–3.14 Å", "structure": {"cell_A": [[0.0, 6.648, 0.0], [-9.402, 0.0, 0.0], [0.0, 0.0, 48.0]], "symbols": "Si Ru Si Ru Ru Ru Si Si Si Ru Si Ru Ru Ru Si Si Si Ru Si Ru Ru Ru Si Si Si Ru Si Ru Ru Ru Si Si Si Ru Si Ru Ru Ru Si Si Si Ru Si Ru Ru Ru Si Si Si Ru Si Ru Ru Ru Si Si Si Ru Si Ru Ru Ru Si Si Si Ru Si Ru Ru Ru Si Si Si Ru Si Ru Ru Ru Si Si Si Ru Si Ru Ru Ru Si Si Si Ru Si Ru Ru Ru Si Si Si Ru Si Ru Ru Ru Si Si Si Ru Si Ru Ru Ru Si Si Tb Hg Tb Hg Tb Hg Tb Hg Tb Hg Tb Hg Tb Hg Tb Hg Tb Hg Tb Hg Tb Hg Tb Hg Tb Hg Tb Hg Tb Hg", "substrate_atoms": 112, "positions_from_the_learned_potential_A": [[-1.86, 3.23, 6.81], [-4.18, 2.63, 7.33], [-2.81, 0.64, 7.48], [-0.48, 0.1, 8.08], [-2.8, 5.0, 8.2], [-1.78, 2.42, 9.02], [-0.39, 4.45, 8.74], [-4.26, 1.73, 9.54], [-1.91, 6.61, 9.99], [-4.16, 5.86, 10.59], [-2.75, 3.95, 10.58], [-0.56, 3.34, 11.4], [-2.9, 1.66, 11.47], [-1.79, 5.78, 12.25], [-0.41, 1.08, 12.25], [-4.29, 4.99, 12.83], [-1.94, 3.32, 13.32], [-4.14, 2.53, 13.91], [-2.76, 0.58, 13.91], [-0.56, 0.0, 14.71], [-2.92, 4.99, 14.77], [-1.79, 2.46, 15.57], [-0.41, 4.4, 15.57], [-4.29, 1.66, 16.15], [-1.94, 0.0, 16.65], [-4.14, 5.85, 17.23], [-2.76, 3.91, 17.23], [-0.56, 3.32, 18.03], [-2.92, 1.66, 18.1], [-1.79, 5.78, 18.89], [-0.41, 1.08, 18.89], [-4.29, 4.99, 19.48], [-1.94, 3.32, 19.97], [-4.14, 2.53, 20.56], [-2.76, 0.58, 20.56], [-0.56, 0.0, 21.36], [-2.92, 4.99, 21.42], [-1.79, 2.46, 22.22], [-0.41, 4.4, 22.22], [-4.29, 1.66, 22.8], [-1.94, 0.0, 23.3], [-4.14, 5.85, 23.88], [-2.76, 3.91, 23.88], [-0.56, 3.32, 24.66], [-2.91, 1.66, 24.73], [-1.81, 5.78, 25.57], [-0.43, 1.06, 25.53], [-4.26, 5.02, 26.16], [-1.94, 3.37, 26.59], [-4.11, 2.54, 27.14], [-2.72, 0.53, 27.33], [-0.48, 0.01, 28.05], [-2.89, 4.92, 28.18], [-1.83, 2.41, 28.84], [-0.44, 4.4, 28.75], [-4.17, 1.51, 29.24], [-6.56, 3.23, 6.81], [-8.88, 2.63, 7.33], [-7.51, 0.64, 7.48], [-5.18, 0.1, 8.08], [-7.5, 5.0, 8.2], [-6.48, 2.42, 9.02], [-5.09, 4.45, 8.74], [-8.96, 1.73, 9.54], [-6.61, 6.61, 9.99], [-8.86, 5.86, 10.59], [-7.45, 3.95, 10.58], [-5.26, 3.34, 11.4], [-7.6, 1.66, 11.47], [-6.49, 5.78, 12.25], [-5.11, 1.08, 12.25], [-8.99, 4.99, 12.83], [-6.64, 3.32, 13.32], [-8.84, 2.53, 13.91], [-7.46, 0.58, 13.91], [-5.27, 0.0, 14.71], [-7.62, 4.99, 14.77], [-6.49, 2.46, 15.57], [-5.11, 4.4, 15.57], [-8.99, 1.66, 16.15], [-6.64, 0.0, 16.65], [-8.84, 5.85, 17.23], [-7.46, 3.91, 17.23], [-5.27, 3.32, 18.03], [-7.62, 1.66, 18.1], [-6.49, 5.78, 18.89], [-5.11, 1.08, 18.89], [-8.99, 4.99, 19.48], [-6.64, 3.32, 19.97], [-8.84, 2.53, 20.56], [-7.46, 0.58, 20.56], [-5.27, 0.0, 21.36], [-7.62, 4.99, 21.42], [-6.49, 2.46, 22.22], [-5.11, 4.4, 22.22], [-8.99, 1.66, 22.8], [-6.64, 0.0, 23.3], [-8.84, 5.85, 23.88], [-7.46, 3.91, 23.88], [-5.24, 3.33, 24.66], [-7.61, 1.65, 24.74], [-6.5, 5.77, 25.51], [-5.1, 1.03, 25.52], [-9.02, 5.01, 26.1], [-6.6, 3.18, 26.57], [-8.85, 2.52, 27.15], [-7.48, 0.53, 27.3], [-5.25, 6.6, 27.92], [-7.6, 4.85, 27.96], [-6.46, 2.36, 28.86], [-5.23, 4.37, 28.65], [-8.91, 1.78, 29.36], [-1.41, 0.92, 41.12], [-1.41, 4.25, 41.19], [-9.24, 3.13, 38.67], [-2.98, 2.03, 38.67], [-1.41, 0.92, 36.13], [-1.41, 4.24, 36.13], [-9.3, 3.14, 33.63], [-2.93, 1.95, 33.63], [-1.68, 0.45, 30.76], [-1.49, 4.0, 31.2], [-4.54, 3.14, 41.12], [-4.54, 6.46, 41.19], [-2.97, 5.34, 38.67], [-6.12, 4.25, 38.67], [-4.54, 3.13, 36.13], [-4.54, 6.46, 36.13], [-2.93, 5.38, 33.67], [-6.28, 4.21, 33.64], [-4.43, 3.29, 31.26], [-4.61, 6.28, 31.08], [-7.68, 5.35, 41.12], [-7.68, 2.03, 41.19], [-6.1, 0.91, 38.67], [-9.25, 6.46, 38.67], [-7.67, 5.35, 36.13], [-7.67, 2.03, 36.13], [-6.08, 0.78, 33.63], [-9.17, 6.51, 33.45], [-7.6, 5.89, 30.44], [-7.43, 2.39, 31.44]], "relaxed_positions_A": [[-1.86, 3.23, 6.81], [-4.18, 2.63, 7.33], [-2.81, 0.64, 7.48], [-0.48, 0.1, 8.08], [-2.8, 5.0, 8.2], [-1.78, 2.42, 9.02], [-0.39, 4.45, 8.74], [-4.26, 1.73, 9.54], [-1.91, 6.61, 9.99], [-4.16, 5.86, 10.59], [-2.75, 3.95, 10.58], [-0.56, 3.34, 11.4], [-2.9, 1.66, 11.47], [-1.79, 5.78, 12.25], [-0.41, 1.08, 12.25], [-4.29, 4.99, 12.83], [-1.94, 3.32, 13.32], [-4.14, 2.53, 13.91], [-2.76, 0.58, 13.91], [-0.56, 0.0, 14.71], [-2.92, 4.99, 14.77], [-1.79, 2.46, 15.57], [-0.41, 4.4, 15.57], [-4.29, 1.66, 16.15], [-1.94, 0.0, 16.65], [-4.14, 5.85, 17.23], [-2.76, 3.91, 17.23], [-0.56, 3.32, 18.03], [-2.92, 1.66, 18.1], [-1.79, 5.78, 18.89], [-0.41, 1.08, 18.89], [-4.29, 4.99, 19.48], [-1.94, 3.32, 19.97], [-4.14, 2.53, 20.56], [-2.76, 0.58, 20.56], [-0.56, 0.0, 21.36], [-2.92, 4.99, 21.42], [-1.79, 2.46, 22.22], [-0.41, 4.4, 22.22], [-4.29, 1.66, 22.8], [-1.94, 0.0, 23.3], [-4.14, 5.85, 23.88], [-2.76, 3.91, 23.88], [-0.57, 3.32, 24.66], [-2.91, 1.66, 24.72], [-1.81, 5.78, 25.56], [-0.42, 1.06, 25.54], [-4.27, 5.02, 26.17], [-1.94, 3.36, 26.6], [-4.13, 2.53, 27.13], [-2.73, 0.54, 27.34], [-0.48, 0.03, 28.03], [-2.89, 4.94, 28.16], [-1.81, 2.44, 28.83], [-0.44, 4.44, 28.8], [-4.16, 1.57, 29.26], [-6.56, 3.23, 6.81], [-8.88, 2.63, 7.33], [-7.51, 0.64, 7.48], [-5.18, 0.1, 8.08], [-7.5, 5.0, 8.2], [-6.48, 2.42, 9.02], [-5.09, 4.45, 8.74], [-8.96, 1.73, 9.54], [-6.61, 6.61, 9.99], [-8.86, 5.86, 10.59], [-7.45, 3.95, 10.58], [-5.26, 3.34, 11.4], [-7.6, 1.66, 11.47], [-6.49, 5.78, 12.25], [-5.11, 1.08, 12.25], [-8.99, 4.99, 12.83], [-6.64, 3.32, 13.32], [-8.84, 2.53, 13.91], [-7.46, 0.58, 13.91], [-5.27, 0.0, 14.71], [-7.62, 4.99, 14.77], [-6.49, 2.46, 15.57], [-5.11, 4.4, 15.57], [-8.99, 1.66, 16.15], [-6.64, 0.0, 16.65], [-8.84, 5.85, 17.23], [-7.46, 3.91, 17.23], [-5.27, 3.32, 18.03], [-7.62, 1.66, 18.1], [-6.49, 5.78, 18.89], [-5.11, 1.08, 18.89], [-8.99, 4.99, 19.48], [-6.64, 3.32, 19.97], [-8.84, 2.53, 20.56], [-7.46, 0.58, 20.56], [-5.27, 0.0, 21.36], [-7.62, 4.99, 21.42], [-6.49, 2.46, 22.22], [-5.11, 4.4, 22.22], [-8.99, 1.66, 22.8], [-6.64, 0.0, 23.3], [-8.84, 5.85, 23.88], [-7.46, 3.91, 23.88], [-5.25, 3.33, 24.65], [-7.61, 1.66, 24.73], [-6.49, 5.79, 25.51], [-5.1, 1.05, 25.52], [-9.0, 5.01, 26.12], [-6.6, 3.24, 26.58], [-8.83, 2.53, 27.15], [-7.48, 0.54, 27.31], [-5.28, 6.62, 27.99], [-7.61, 4.87, 27.97], [-6.44, 2.43, 28.89], [-5.2, 4.4, 28.71], [-8.9, 1.78, 29.36], [-1.4, 0.83, 41.13], [-1.4, 4.15, 41.2], [-9.23, 3.04, 38.68], [-2.97, 1.94, 38.67], [-1.39, 0.82, 36.13], [-1.39, 4.15, 36.13], [-9.28, 3.04, 33.64], [-2.87, 1.89, 33.66], [-1.65, 0.4, 30.73], [-1.5, 3.97, 31.26], [-4.53, 3.04, 41.13], [-4.53, 6.37, 41.2], [-2.96, 5.25, 38.68], [-6.1, 4.16, 38.67], [-4.53, 3.04, 36.13], [-4.53, 6.36, 36.13], [-2.9, 5.32, 33.69], [-6.32, 4.13, 33.68], [-4.48, 3.25, 31.35], [-4.58, 6.24, 31.03], [-7.67, 5.26, 41.13], [-7.67, 1.94, 41.2], [-6.09, 0.82, 38.68], [-9.24, 6.37, 38.67], [-7.66, 5.26, 36.13], [-7.66, 1.93, 36.13], [-6.04, 0.67, 33.64], [-9.16, 6.45, 33.46], [-7.59, 5.79, 30.5], [-7.42, 2.2, 31.46]], "largest_force_eV_per_A": 0.058}, "notes_on_the_results": {"warnings": ["Alone, the slab of RuSi has states deep in its gap, as a face that isn't fully reconstructed does. Its bare levels, the dipole and the work may therefore be far from a real surface's, and so may the line-up where the crystals hardly bond.", "The Fermi level has reached r²SCAN's own valence band, whose carriers hold it back, so the barriers are less sure. The edges are read just behind the relaxed atoms."]}, "run_times": ["structure search with the learned potential PET-MAD and D3 (142 atoms): 198 s on 16 vCPUs (Intel Xeon).", "r²SCAN+rVV10 potentials and edges of a bulk crystal in our DFT code (8 atoms): 6 s on 16 vCPUs (AMD EPYC).", "HSE06 band edges of a bulk crystal in our DFT code (8 atoms): 9 s on 16 vCPUs (AMD EPYC).", "r²SCAN+rVV10 relaxation of a slab in our DFT code, 3 runs (30 to 142 atoms): 71 to 457 s each on 16 vCPUs (Intel Xeon).", "r²SCAN+rVV10 single point of a slab in our DFT code (142 atoms): 333 s on 60 vCPUs (Intel Xeon).", "r²SCAN+rVV10 single point of a slab in our DFT code, 2 runs (30 to 112 atoms): 96 to 370 s each on 16 vCPUs (Intel Xeon)."]}